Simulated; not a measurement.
{"title": "S dissolved in Mo₃Si, between its sites and at its vacancies", "series": ["Light impurities in Mo₃Si, at Mo vacancies", "Light impurities in Mo₃Si, at Si vacancies", "Light impurities in Mo₃Si, between the sites", "S in silicides, at vacancies", "S in silicides, between the sites"], "method": "Plane-wave PAW DFT in VASP 6.6.1, in a neutral periodic cell of the ideal crystal, of fixed size, with no spin–orbit coupling. The supercells have no spin, though PBEsol tested the guest's main structures for a moment. The learned potentials PET-MAD-S 1.6 and PET-OMat-S 1.0 proposed structures and shaped the optimiser's steps, and give none of the values. r²SCAN relaxed them with quicker settings: a coarse 2×2×2 k-mesh, a smearing of 0.2 eV, a cutoff of 400 eV, and softer PAW datasets, some with fewer semicore shells. Those also gave the guest's force constants, by central differences with the host held still. Its final energies are single points at 500 eV, with the recommended or harder datasets, on a 4×4×4 mesh in the coarse mesh's density (Harris's energy), extrapolated from a smearing of 0.1 eV to none. For those each structure was given any symmetry that it had within 0.1 Å, and stretched to those datasets' lattice, which was relaxed at 800 eV. r²SCAN+rVV10, PBEsol and RPBE gave single points at those structures on the coarse mesh, stretched to each one's own lattice (for r²SCAN+rVV10 only to first order, by the pressure), and take r²SCAN's correction for the mesh and its force constants. Each relaxed its own gases and elements.", "search": "Each potential relaxed the guest from starts all over the crystal and within 2.8 Å of each vacancy, and shook the lowest forms. Forms with a neighbour of another element in the vacancy, and the guest at that neighbour's site, were also sought. r²SCAN screened the unlike low ones by single points, and relaxed the likeliest. A lower form can be missed, and the guest meets no other defect or guest. Twenty random cases were searched again, harder and from another seed but with the same potentials. They gave no lower interstitial, and one trap that was 0.04 eV lower. ", "definitions": "A solution energy is that of putting one guest atom in the crystal, in the lowest form found, and is positive where that costs energy. It's static unless it has the zero-point energies, of the guest and the gas alone. At a vacancy the guest may take the empty site or lie beside it, and the removed atom joins its own pure element (body-centred cubic Mo; diamond-cubic Si), so those energies are lower in a crystal that is poor in that element, and the sites are not for one equilibrium. A binding energy is that gained when an interstitial guest meets a vacancy that is already there. A solubility is the guests per host atom in equilibrium with 1 bar of each named gas, for an ideal gas and guests that don't meet. Above about −2 it only says how far the guest's activity must fall for the solution to be dilute, and any compound that the guest forms with the host would cap it. Values at a temperature count the guest's own harmonic vibrations and its equivalent places, but not the host's vibrations, expansion, melting or changes of phase, which can be worth a decade or two. A relaxation volume is the defect's swelling of the crystal at a fixed shape: the rise in the cell's pressure times its volume, over the bulk modulus for an even scaling of the perfect crystal. A free crystal's can differ much where the crystal is anisotropic or its atoms shift under pressure, and a small one even in sign. The strain energy is roughly what the even swelling would release, and hasn't been taken off.", "known_errors": "We found no sound measurement for this sort of guest and host, so these values are unchecked. In tests, a still finer mesh moved solution and binding energies by up to 0.07 eV (6%) in eight cases, harder datasets at 600 eV by up to 0.04 eV (1%) in six, and a self-consistent density moved five solution energies by up to 0.03 eV (1%). Seventeen metals' vacancies were within 3% of a second program's. The fine mesh's own correction can be 0.6 eV (20 to 60%), so the other methods, which borrow it, aren't wholly independent. The cell's size wasn't tested. Relaxation volumes come from the coarse mesh, and were up to 12% off for five interstitials, and probably about 20% for copper's vacancy, though one doubtful test gave 50%.", "host": {"name": "Mo₃Si", "structure": "Cr₃Si type (A15)", "space_group": "Pm-3n (223)", "r²SCAN lattice constants, Å": [4.89, 4.89, 4.89], "r²SCAN bulk modulus, under a uniform stretch with no relaxation, GPa": 265, "supercell": "128 sites, about 14 Å or more from their images", "formation energy, eV per atom": {"r²SCAN": -0.33, "r²SCAN+rVV10": -0.34, "PBEsol": -0.37, "RPBE": -0.31}, "r²SCAN mean Bader charges, e": {"Mo": 0.2, "Si": -0.61}}, "forms": {"as an interstitial": {"solution energy, eV": {"from S₂ gas": {"static": {"r²SCAN": 5.06, "r²SCAN+rVV10": 4.94, "PBEsol": 4.6, "RPBE": 4.94}, "with zero-point energies": {"r²SCAN": 5.11, "r²SCAN+rVV10": 5.0, "PBEsol": 4.65, "RPBE": 5.0}}, "from H₂S, leaving H₂": {"static": {"r²SCAN": 5.88, "r²SCAN+rVV10": 5.76, "PBEsol": 5.56, "RPBE": 5.71}, "with zero-point energies": {"r²SCAN": 5.82, "r²SCAN+rVV10": 5.7, "PBEsol": 5.51, "RPBE": 5.66}}}, "agreement": "r²SCAN, r²SCAN+rVV10, PBEsol and RPBE put the static solution energy from S₂ gas from 4.60 to 5.06 eV, a spread of 9% of r²SCAN's value.", "log₁₀ of the solubility in this form": {"under S₂": {"100 °C": {"r²SCAN": -73.3, "r²SCAN+rVV10": -71.7, "PBEsol": -66.9, "RPBE": -71.7}, "400 °C": {"r²SCAN": -42.5, "r²SCAN+rVV10": -41.7, "PBEsol": -39.0, "RPBE": -41.7}, "800 °C": {"r²SCAN": -28.2, "r²SCAN+rVV10": -27.7, "PBEsol": -26.0, "RPBE": -27.7}}, "under H₂S and H₂": {"100 °C": {"r²SCAN": -81.2, "r²SCAN+rVV10": -79.6, "PBEsol": -76.9, "RPBE": -79.0}, "400 °C": {"r²SCAN": -45.9, "r²SCAN+rVV10": -45.0, "PBEsol": -43.5, "RPBE": -44.7}, "800 °C": {"r²SCAN": -29.4, "r²SCAN+rVV10": -28.8, "PBEsol": -27.9, "RPBE": -28.6}}}, "r²SCAN's lowest form": {"form": "The guest lies 1.21 Å from the nearest site, which is one of Si. Site with no atom of its own within 0.7 Å: Si (1.2 Å from the guest). An atom of Si (2.0 Å from the guest) lies off the sites, or shares one.", "guest's nearest atoms' distances, Å": {"Si": [1.98], "Mo": [2.2, 2.26, 2.3, 2.5]}, "guest's Bader charge, e": -1.45, "guest's Bader volume, Å³": 14.4, "quanta of the guest's vibrations, meV": [38, 50, 67], "relaxation volume, Å³": 20.2, "strain energy of the fixed cell, eV": 0.18, "atoms around the guest (x y z from it, Å)": "Si -0.84 -1.24 1.29; Mo -0.60 2.06 -0.49; Mo 0.86 -0.87 -1.89; Mo 2.11 0.47 0.80; Mo -1.70 -0.75 -1.68; Mo -0.49 1.71 2.02; Mo 1.99 -2.01 0.80; Si 2.00 1.72 -1.69; Mo -2.99 0.48 0.83; Mo -0.50 -3.28 -0.43; Mo -0.47 1.70 -2.90; Mo 0.75 -0.80 3.32"}, "other low forms": [{"static energy over that form, eV": {"r²SCAN": 0.06, "r²SCAN+rVV10": 0.05, "PBEsol": 0.01, "RPBE": 0.05}, "in r²SCAN": {"form": "The guest lies 1.33 Å from the nearest site, which is one of Si.", "guest's nearest atoms' distances, Å": {"Si": [2.01], "Mo": [2.16, 2.29, 2.32, 2.54]}, "guest's Bader charge, e": -1.45, "guest's Bader volume, Å³": 14.3, "quanta of the guest's vibrations, meV": [29, 51, 67], "relaxation volume, Å³": 19.7, "strain energy of the fixed cell, eV": 0.17, "atoms around the guest (x y z from it, Å)": "Si -1.32 0.12 -1.51; Mo 2.15 0.09 0.22; Mo -1.01 -1.23 1.64; Mo -0.99 1.35 1.61; Mo 0.33 -2.33 -0.97; Mo 0.34 2.49 -0.99; Mo 1.62 0.08 -2.25; Mo 1.57 0.07 2.67; Si 1.61 -2.39 1.48; Si 1.60 2.53 1.47; Mo -2.13 -2.39 -1.01; Mo -3.39 0.07 0.22; Mo -2.13 2.55 -1.01"}}]}, "at the Mo vacancy": {"lone vacancy's formation energy, eV": {"r²SCAN": 2.24, "r²SCAN+rVV10": 2.35, "PBEsol": 2.36, "RPBE": 2.07}, "solution energy, with the making of the vacancy, eV": {"from S₂ gas": {"static": {"r²SCAN": 1.56, "r²SCAN+rVV10": 1.37, "PBEsol": 0.97, "RPBE": 1.61}, "with zero-point energies": {"r²SCAN": 1.58, "r²SCAN+rVV10": 1.4, "PBEsol": 1.0, "RPBE": 1.64}}, "from H₂S, leaving H₂": {"static": {"r²SCAN": 2.38, "r²SCAN+rVV10": 2.19, "PBEsol": 1.94, "RPBE": 2.39}, "with zero-point energies": {"r²SCAN": 2.29, "r²SCAN+rVV10": 2.1, "PBEsol": 1.85, "RPBE": 2.3}}}, "binding energy, eV": {"static": {"r²SCAN": 5.74, "r²SCAN+rVV10": 5.92, "PBEsol": 5.99, "RPBE": 5.4}, "with zero-point energies": {"r²SCAN": 5.77, "r²SCAN+rVV10": 5.95, "PBEsol": 6.02, "RPBE": 5.42}}, "agreement": "r²SCAN, r²SCAN+rVV10, PBEsol and RPBE put the static binding energy from 5.40 to 5.99 eV, a spread of 10% of r²SCAN's value.", "log₁₀ of the vacancies per host atom that would trap half of the guests": {"100 °C": {"r²SCAN": -78.1, "r²SCAN+rVV10": -80.4, "PBEsol": -81.3, "RPBE": -73.4}, "400 °C": {"r²SCAN": -43.4, "r²SCAN+rVV10": -44.7, "PBEsol": -45.2, "RPBE": -40.8}, "800 °C": {"r²SCAN": -27.3, "r²SCAN+rVV10": -28.1, "PBEsol": -28.4, "RPBE": -25.7}}, "in r²SCAN": {"form": "The guest is on a site of Mo, 0.69 Å from its centre.", "guest's nearest atoms' distances, Å": {"Mo": [2.37, 2.37, 2.48, 2.48, 2.81, 2.81], "Si": [2.39, 2.87, 2.87]}, "guest's Bader charge, e": -1.06, "guest's Bader volume, Å³": 15.1, "quanta of the guest's vibrations, meV": [17, 38, 45], "relaxation volume, Å³": 0.6, "strain energy of the fixed cell, eV": 0.0, "atoms around the guest (x y z from it, Å)": "Mo -2.26 0.72 0.00; Mo 2.26 0.71 0.00; Si 1.37 -1.96 0.00; Mo -1.20 -1.78 -1.24; Mo -1.20 -1.78 1.24; Mo 1.24 -0.52 2.47; Mo 1.24 -0.52 -2.47; Si -1.21 0.75 -2.49; Si -1.21 0.75 2.49; Si 1.18 3.10 0.00; Mo 1.24 1.93 2.49; Mo 1.24 1.93 -2.49"}}, "at the Si vacancy": {"lone vacancy's formation energy, eV": {"r²SCAN": 3.72, "r²SCAN+rVV10": 3.86, "PBEsol": 3.92, "RPBE": 3.5}, "solution energy, with the making of the vacancy, eV": {"from S₂ gas": {"static": {"r²SCAN": 1.92, "r²SCAN+rVV10": 1.74, "PBEsol": 1.53, "RPBE": 2.16}, "with zero-point energies": {"r²SCAN": 1.93, "r²SCAN+rVV10": 1.75, "PBEsol": 1.55, "RPBE": 2.17}}, "from H₂S, leaving H₂": {"static": {"r²SCAN": 2.74, "r²SCAN+rVV10": 2.56, "PBEsol": 2.5, "RPBE": 2.93}, "with zero-point energies": {"r²SCAN": 2.64, "r²SCAN+rVV10": 2.45, "PBEsol": 2.4, "RPBE": 2.83}}}, "binding energy, eV": {"static": {"r²SCAN": 6.86, "r²SCAN+rVV10": 7.06, "PBEsol": 6.98, "RPBE": 6.29}, "with zero-point energies": {"r²SCAN": 6.9, "r²SCAN+rVV10": 7.11, "PBEsol": 7.02, "RPBE": 6.33}}, "agreement": "r²SCAN, r²SCAN+rVV10, PBEsol and RPBE put the static binding energy from 6.29 to 7.06 eV, a spread of 11% of r²SCAN's value.", "log₁₀ of the vacancies per host atom that would trap half of the guests": {"100 °C": {"r²SCAN": -93.0, "r²SCAN+rVV10": -95.7, "PBEsol": -94.5, "RPBE": -85.2}, "400 °C": {"r²SCAN": -51.6, "r²SCAN+rVV10": -53.1, "PBEsol": -52.4, "RPBE": -47.3}, "800 °C": {"r²SCAN": -32.4, "r²SCAN+rVV10": -33.3, "PBEsol": -32.9, "RPBE": -29.7}}, "in r²SCAN": {"form": "The guest is on a site of Si, 0.0 Å from its centre.", "guest's nearest atoms' distances, Å": {"Mo": [2.74, 2.74, 2.74, 2.74, 2.74, 2.74, 2.74, 2.74, 2.74, 2.74, 2.74, 2.74]}, "guest's Bader charge, e": -1.14, "guest's Bader volume, Å³": 15.8, "quanta of the guest's vibrations, meV": [22, 22, 22], "relaxation volume, Å³": -0.8, "strain energy of the fixed cell, eV": 0.0, "atoms around the guest (x y z from it, Å)": "Mo 1.22 0.00 2.45; Mo -2.45 1.22 0.00; Mo 0.00 -2.45 -1.22; Mo -2.45 -1.22 0.00; Mo -1.22 0.00 2.45; Mo 0.00 -2.45 1.22; Mo 0.00 2.45 -1.22; Mo 1.22 0.00 -2.45; Mo 2.45 1.22 0.00; Mo 0.00 2.45 1.22; Mo 2.45 -1.22 0.00; Mo -1.22 0.00 -2.45"}}}, "run_times": ["a perfect crystal, relaxed in r²SCAN in VASP, 4 runs (1 to 8 atoms): 74 to 553 s each on 32 vCPUs (AMD EPYC, Intel Xeon).", "a perfect crystal, relaxed in PBEsol in VASP, 3 runs (1 to 8 atoms): 35 to 186 s each on 32 vCPUs (AMD EPYC).", "a perfect crystal, relaxed in RPBE in VASP, 3 runs (1 to 8 atoms): 33 to 226 s each on 32 vCPUs (AMD EPYC, Intel Xeon).", "a perfect crystal, relaxed in r²SCAN+rVV10 in VASP, 3 runs (1 to 8 atoms): 50 to 246 s each on 32 vCPUs (AMD EPYC).", "a reference gas, relaxed in r²SCAN in VASP, with its vibrations, 3 runs (2 to 3 atoms): 197 to 384 s each on 16 vCPUs (AMD EPYC).", "a reference gas, relaxed in PBEsol in VASP, with its vibrations, 3 runs (2 to 3 atoms): 159 to 232 s each on 16 vCPUs (AMD EPYC).", "a reference gas, relaxed in RPBE in VASP, with its vibrations, 3 runs (2 to 3 atoms): 90 to 222 s each on 16 vCPUs (AMD EPYC, Intel Xeon).", "a reference gas, relaxed in r²SCAN+rVV10 in VASP, with its vibrations, 3 runs (2 to 3 atoms): 550 to 1,131 s each on 16 vCPUs (AMD EPYC, Intel Xeon).", "single points in r²SCAN and r²SCAN+rVV10 in VASP, with Bader charges by critic2, and r²SCAN's levels on the fine mesh, 9 runs (127 to 129 atoms): 4,302 to 14,473 s each on 32 vCPUs (AMD EPYC, Intel Xeon).", "a PBEsol single point in VASP, on the coarse mesh, 9 runs (127 to 129 atoms): 1,406 to 2,170 s each on 16 vCPUs (AMD EPYC, Intel Xeon).", "a RPBE single point in VASP, on the coarse mesh, 9 runs (127 to 129 atoms): 1,435 to 2,675 s each on 16 vCPUs (AMD EPYC, Intel Xeon).", "a search for forms and paths with the learned potential PET-MAD-S 1.6, which only proposes structures (129 atoms): 1,052 s on 8 vCPUs (AMD EPYC).", "a search for forms and paths with the learned potential PET-OMat-S 1.0, which only proposes structures (129 atoms): 684 s on 8 vCPUs (AMD EPYC).", "the choice of the next runs, with any further paths from the learned potential PET-MAD-S 1.6, 6 runs: 1 to 896 s each on 4 vCPUs (AMD EPYC, Intel Xeon).", "a r²SCAN single point in VASP, to screen a proposed structure, 14 runs (127 to 129 atoms): 982 to 1,725 s each on 16 vCPUs (AMD EPYC, Intel Xeon).", "a r²SCAN relaxation in VASP, with the guest's force constants, 4 runs (128 to 129 atoms): 2,860 to 16,902 s each on 32 vCPUs (AMD EPYC).", "a r²SCAN search for a saddle in VASP, with the guest's force constants and a descent to its ends, 3 runs (129 atoms): 4,753 to 7,911 s each on 32 vCPUs (AMD EPYC, Intel Xeon).", "a single point in VASP, with no result as it stopped with an error: 17,618 s on 32 vCPUs (AMD EPYC).", "PBEsol single points in VASP, with and without spin, 4 runs (128 to 129 atoms): 3,059 to 4,355 s each on 16 vCPUs (AMD EPYC, Intel Xeon).", "a search for single sites' forms with the learned potential PET-MAD-S 1.6, which only proposes structures, 2 runs (127 atoms): 333 to 623 s each on 4 vCPUs (AMD EPYC).", "a search for single sites' forms with the learned potential PET-OMat-S 1.0, which only proposes structures, 2 runs (127 atoms): 167 to 230 s each on 4 vCPUs (AMD EPYC).", "a r²SCAN relaxation in VASP, 2 runs (127 atoms): 2,171 to 2,423 s each on 32 vCPUs (AMD EPYC).", "a search for the guest's forms at a vacancy with the learned potential PET-MAD-S 1.6, which only proposes structures, 4 runs (128 atoms): 297 to 386 s each on 8 vCPUs (AMD EPYC).", "a search for the guest's forms at a vacancy with the learned potential PET-OMat-S 1.0, which only proposes structures, 2 runs (128 atoms): 141 to 206 s each on 8 vCPUs (AMD EPYC)."]}